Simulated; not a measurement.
{"material": "amorphous Si₄₇La₄₄Mg₉ oxynitride with 18% N", "family": "silicate, aluminate and oxynitride glasses", "design": {"Al": 0, "Mg": 9, "Sr": 0, "La": 44, "Y": 0, "Sc": 0, "Ta": 0, "Ti": 0, "nitrogen": 18}, "nominal_atomic_percent": {"Si": 18.43, "La": 17.25, "Mg": 3.53, "O": 49.85, "N": 10.94}, "method": "One small cell of this glass, which a learned potential quenched from the melt. r²SCAN in the DFT code relaxed the atoms without spin, in a cell whose volume the potential had set, and HSE06 was run on the result. A gap lies between a cell's highest filled and lowest empty levels at Γ, so tail and defect states count. The formation energy is from the elements' crystals and O₂ and N₂ molecules, with no correction. The quench is many orders of magnitude faster than any real melt's, and the glass has no hydrogen or pores, so a deposited film may be denser or lighter. This composition may crystallise, unmix or lose nitrogen when it is really melted.", "check_against_measurements": "None of these values has been checked against measurements.", "atoms_in_the_cell": {"La": 14, "Mg": 3, "N": 8, "O": 40, "Si": 14}, "shows_crystalline_order": false, "formation_energy_ev_per_atom": -2.978, "r2scan_gap_ev": 3.78, "hse06_gap_ev": 4.824, "relaxation": {"converged": true, "steps": 7, "energy_change_ev": -0.113, "largest_force_left_ev_per_angstrom": 0.055}, "structure_from_the_learned_potential": {"cubic_cell_side_angstrom": 10.421, "positions_angstrom": {"La": [[5.43, 8.935, 3.552], [4.168, 10.06, 6.879], [3.984, 3.514, 1.1], [1.294, 7.586, 4.838], [5.926, 10.381, 0.113], [10.398, 9.401, 1.033], [2.211, 1.347, 4.26], [8.475, 6.185, 6.253], [2.52, 5.446, 8.558], [8.52, 9.934, 7.336], [8.467, 3.146, 9.766], [9.032, 6.276, 2.331], [6.197, 1.881, 4.633], [1.478, 1.546, 8.506]], "Mg": [[9.225, 3.494, 3.823], [1.049, 4.22, 5.795], [2.032, 6.46, 1.565]], "N": [[9.164, 7.263, 8.409], [4.071, 7.928, 8.488], [9.076, 9.953, 3.058], [3.907, 6.56, 0.472], [1.531, 7.555, 9.863], [6.501, 6.828, 9.657], [5.073, 5.69, 4.416], [6.054, 6.823, 6.853]], "O": [[10.158, 4.146, 2.266], [1.635, 0.514, 0.207], [0.191, 2.781, 0.02], [8.649, 7.902, 0.568], [4.105, 1.178, 1.273], [8.159, 2.138, 3.057], [4.055, 8.095, 5.344], [10.355, 5.663, 4.972], [7.63, 4.75, 3.937], [5.392, 3.549, 2.982], [1.947, 2.64, 2.15], [3.321, 5.796, 6.075], [6.412, 9.22, 8.27], [6.476, 0.336, 2.489], [0.553, 7.494, 2.456], [8.567, 4.024, 7.29], [9.513, 8.667, 5.503], [8.331, 0.751, 0.699], [4.385, 0.443, 4.593], [2.266, 10.047, 2.593], [6.218, 5.709, 1.825], [5.844, 8.274, 1.405], [7.936, 1.636, 6.129], [9.565, 1.716, 7.986], [1.849, 4.689, 0.66], [3.573, 9.268, 0.424], [8.626, 5.381, 0.019], [4.067, 0.948, 8.881], [2.116, 0.496, 6.436], [1.142, 7.252, 7.219], [1.396, 3.791, 7.643], [6.252, 2.213, 9.473], [5.168, 2.161, 6.907], [10.167, 2.795, 5.438], [7.754, 7.601, 3.883], [2.59, 5.952, 3.442], [4.04, 3.572, 9.077], [7.141, 9.749, 5.102], [0.111, 9.528, 8.575], [2.793, 3.656, 4.747]], "Si": [[4.772, 6.689, 5.817], [2.862, 0.146, 1.168], [8.084, 0.709, 2.335], [3.431, 5.1, 4.499], [8.263, 6.848, 9.788], [6.139, 4.958, 3.315], [0.4, 7.898, 8.534], [0.87, 3.514, 1.29], [4.925, 2.315, 8.493], [9.09, 2.609, 6.68], [5.754, 7.649, 8.319], [8.421, 9.046, 4.314], [5.577, 6.827, 0.719], [3.236, 7.911, 9.968]]}}, "structure_relaxed_by_dft": {"cubic_cell_side_angstrom": 10.421, "positions_angstrom": {"La": [[5.387, 8.922, 3.525], [4.19, 10.04, 6.873], [3.946, 3.516, 1.097], [1.295, 7.593, 4.835], [5.911, 10.394, 0.117], [10.406, 9.403, 1.048], [2.192, 1.333, 4.282], [8.446, 6.21, 6.24], [2.517, 5.426, 8.529], [8.522, 9.946, 7.349], [8.487, 3.15, 9.745], [9.026, 6.289, 2.33], [6.175, 1.876, 4.646], [1.482, 1.526, 8.514]], "Mg": [[9.221, 3.477, 3.799], [1.045, 4.229, 5.781], [2.035, 6.442, 1.572]], "N": [[9.176, 7.287, 8.395], [4.091, 7.958, 8.526], [9.068, 9.951, 3.058], [3.916, 6.575, 0.512], [1.534, 7.574, 9.871], [6.525, 6.807, 9.662], [5.088, 5.667, 4.448], [6.042, 6.875, 6.859]], "O": [[10.159, 4.154, 2.26], [1.644, 0.513, 0.212], [0.195, 2.779, 0.008], [8.69, 7.864, 0.577], [4.094, 1.173, 1.323], [8.14, 2.131, 3.058], [4.028, 8.081, 5.316], [10.366, 5.693, 4.97], [7.633, 4.746, 3.933], [5.381, 3.557, 2.983], [1.919, 2.627, 2.132], [3.314, 5.788, 6.078], [6.457, 9.221, 8.322], [6.46, 0.341, 2.486], [0.56, 7.492, 2.47], [8.58, 4.024, 7.245], [9.478, 8.67, 5.514], [8.324, 0.751, 0.7], [4.349, 0.447, 4.585], [2.23, 10.044, 2.604], [6.237, 5.717, 1.834], [5.896, 8.279, 1.384], [7.961, 1.638, 6.092], [9.588, 1.736, 7.955], [1.841, 4.689, 0.642], [3.577, 9.266, 0.466], [8.666, 5.364, 10.407], [4.07, 0.919, 8.871], [2.12, 0.464, 6.431], [1.165, 7.295, 7.21], [1.386, 3.792, 7.623], [6.252, 2.216, 9.462], [5.181, 2.147, 6.91], [10.185, 2.798, 5.407], [7.729, 7.613, 3.905], [2.606, 5.933, 3.445], [4.009, 3.529, 9.081], [7.102, 9.785, 5.088], [0.134, 9.549, 8.562], [2.786, 3.639, 4.769]], "Si": [[4.756, 6.696, 5.834], [2.853, 0.142, 1.189], [8.07, 0.701, 2.332], [3.442, 5.081, 4.516], [8.291, 6.84, 9.779], [6.141, 4.954, 3.318], [0.419, 7.918, 8.528], [0.861, 3.523, 1.279], [4.917, 2.293, 8.491], [9.105, 2.613, 6.645], [5.763, 7.664, 8.35], [8.393, 9.063, 4.322], [5.593, 6.829, 0.723], [3.239, 7.906, 9.992]]}}, "run_times": ["a learned potential's quench at 7 K/ps in LAMMPS, 4 melts to a run, 4 runs (398 to 403 atoms): 2,662 to 3,819 s each on 4 vCPUs (AMD EPYC, Intel Xeon).", "a learned potential's quench of 6 small cells in LAMMPS (79 atoms): 216 s on 4 vCPUs (AMD EPYC).", "r²SCAN relaxation, 6 runs (79 to 82 atoms): 40 to 113 s each on 16 vCPUs (Intel Xeon).", "r²SCAN single point, 6 runs (79 to 82 atoms): 11 to 19 s each on 16 vCPUs (Intel Xeon).", "HSE06 single point, 6 runs (79 to 82 atoms): 12 to 52 s each on 16 vCPUs (AMD EPYC, Intel Xeon)."]}